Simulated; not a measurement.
{"property": "ideal shear strength", "host": "SiO2", "host_structure": "α-cristobalite", "load": "shear on (0 0 1) along [0 1 0]", "series": ["Ideal strengths of α-cristobalite SiO2", "The ideal strength of α-cristobalite crystals in shear on (0 0 1) along [0 1 0]"], "definition": "The crystal's (0 0 1) planes, whose normal is z, are sheared evenly towards [0 1 0], which is x, with its atoms and the other five stresses relaxed. The ideal strength is the first peak of the true stress against the engineering strain, along a path that keeps the cell's periodicity and the symmetry that the load leaves. It is an upper bound for a crystal with no defects, and real ones usually fail far below it.", "method": "r²SCAN, PBEsol and RPBE each relaxed the crystal and followed its own path, in VASP 6.6.1 (a patched build), in a cell of 12 atoms with 128 k-points and Gaussian smearing of 0.07 eV. All values are from plane waves to 600 eV and the PAW datasets Si and O_GW_new. Stresses were corrected for the basis's Pulay stress. An optimiser of ours relaxed whatever the load's symmetry leaves free, until what was left should change the stress by about 1% or 0.02 GPa, though a point, even the peak, can be some 6% high where the crystal is about to give way. The highest point was then nudged, within that symmetry, and relaxed again more tightly. A fall of under 2% or 0.03 GPa isn't counted as a peak. The peak is the highest calculated point, so its strain can be off by half a step, and its stress can be about 2% low. HSE06 is a single point at r²SCAN's peak, on 32 k-points. Its stress is the slope of its energy along that path, with r²SCAN's change to the finer mesh added, so it only estimates its own peak. The runs had no spin. r²SCAN's path was tested near its highest stress, and further back if it was unstable there. The test took the phonons by finite displacements (Phonopy), at Γ alone, and long waves in every direction from the elastic constants under that stress. It misses instabilities at other wavevectors, and any that has healed by that strain. Wavevectors are in the conventional cell's reciprocal vectors. Gaps are those on the k-mesh. There is no spin–orbit coupling, zero-point motion or temperature.", "known_errors": "On the cases calculated so far, the main method missed its check against published measurements, most of them taken from abstracts or at second hand: a crystal's lowest limit in shear differed from the stress at an indenter's first pop-in by 38% (1.9 GPa) at the median of 22 crystals, and was the higher in 12, and the order was right in 83% of the pairs whose measurements differ by over 30%. In a sample of cases, a finer k-mesh with less smearing moved most peaks by under 1%, but several metals' by up to 7%. Where a curve pauses, the mesh can also decide whether that pause counts as the first peak, and so change the value severalfold. Single points in a second code, our DFT code, on the same structures gave most peak stresses within 2%, and all over 1 GPa within 6%. Where PBEsol's peak was estimated in the same way as HSE06's, as a test, it missed that functional's own by 1% at the median, but by over 10% in a few cases.", "doubts": ["Some of these results are doubtful; see the notes after them."], "peak_stress_GPa": {"r2SCAN": 4.47, "PBEsol": 2.84, "RPBE": 1.95, "HSE06": 3.4}, "agreement": "The methods span 2.52 GPa, or 80% of their mean size.", "strain_at_the_peak_percent": {"r2SCAN": 6.6, "PBEsol": 4.4, "RPBE": 2.7}, "how_the_path_ends": {"r2SCAN": "The stress falls steeply or the crystal gives way between the peak and a strain of 7.0%.", "PBEsol": "The stress falls steeply or the crystal gives way between the peak and a strain of 4.8%.", "RPBE": "The stress falls steeply or the crystal gives way between the peak and a strain of 3.0%."}, "earlier_instability": "In r²SCAN no tested phonon or long wave is clearly unstable at a strain of 6.1%, where the stress is 97% of its highest.", "peak_stress_over_modulus_under_this_load_r2SCAN": 0.059, "unstrained_crystal": {"space_group": "P4_12_12 (92)", "conventional_cell_to_which_the_indices_refer": {"r2SCAN": {"a_ang": 4.97, "c_ang": 6.899}, "PBEsol": {"a_ang": 5.024, "c_ang": 7.001}, "RPBE": {"a_ang": 5.134, "c_ang": 7.18}}, "modulus_under_this_load_from_the_elastic_constants_r2SCAN_GPa": 76, "the_same_from_a_parabola_through_the_path's_first_three_points_r2SCAN_GPa": 73, "structure_r2SCAN": {"cell_ang": [[0.0, -4.97, 0.0], [4.97, 0.0, 0.0], [0.0, 0.0, 6.899]], "atoms_ang": ["Si 1.508 -1.508 0.000", "Si 3.462 -3.462 3.449", "Si 3.993 -0.977 1.725", "Si 0.977 -3.993 5.174", "O 0.554 -1.181 1.260", "O 4.416 -3.789 4.709", "O 3.667 -1.931 2.984", "O 1.304 -3.039 6.434", "O 3.039 -1.304 0.465", "O 1.931 -3.667 3.914", "O 1.181 -0.554 5.639", "O 3.789 -4.416 2.190"]}}, "path_r2SCAN": {"columns": ["strain_percent", "stress_GPa", "energy_meV_per_atom", "volume_change_percent", "strain_along_z_percent", "the_Si–O_bond_that_stretches_most_ang", "gap_eV"], "rows": ["0.0 | 0.0 | 0.0 | 0.0 | 0.0 | 1.614 | 6.36", "1.4 | 1.04 | 0.7 | 0.0 | 0.0 | 1.616 | 6.35", "2.4 | 1.85 | 2.0 | -0.2 | 0.0 | 1.619 | 6.34", "3.0 | 2.24 | 3.0 | -0.2 | 0.0 | 1.62 | 6.34", "3.5 | 2.63 | 4.1 | -0.3 | 0.0 | 1.621 | 6.33", "4.4 | 3.23 | 6.3 | -0.4 | 0.0 | 1.622 | 6.31", "5.2 | 3.8 | 9.1 | -0.5 | 0.0 | 1.624 | 6.29", "6.1 | 4.36 | 12.3 | -0.6 | 0.0 | 1.625 | 6.27", "6.6 | 4.47 | 14.0 | 0.0 | 0.3 | 1.625 | 6.26", "7.0 | 1.91 | 4.4 | 3.9 | 5.4 | 1.613 | 6.4"]}, "tests_of_stability_r2SCAN": {"columns": ["strain_percent", "lowest_phonon", "stiffness_of_the_softest_long_wave_GPa"], "rows": ["6.1 | 1.23 THz at Γ | 25.5"]}, "path_PBEsol_strain_percent_and_stress_GPa": "0.0 0.0; 1.4 0.98; 2.4 1.7; 3.0 2.06; 3.5 2.39; 4.4 2.84", "path_RPBE_strain_percent_and_stress_GPa": "0.0 0.0; 1.4 1.03; 1.92 1.4; 2.4 1.79; 2.7 1.95", "at_the_highest_stress_r2SCAN": {"space_group": "P2_1 (4)", "stresses_xx_yy_zz_yz_xz_xy_GPa_tension_positive": [-0.01, 0.01, 0.0, 0.0, 4.47, 0.0], "bonds_in_the_cell_with_their_lengths_unstrained_and_here_ang": ["2 Si–O: 1.61 to 1.63", "6 Si–O: 1.61 to 1.62", "6 Si–O: 1.61 to 1.61", "2 Si–O: 1.61 to 1.60"], "structure": {"cell_ang": [[0.0, -4.979, 0.0], [4.945, 0.0, 0.0], [0.453, 0.0, 6.923]], "atoms_ang": ["Si 1.520 -1.500 0.001", "Si 3.712 -3.469 3.456", "Si 4.045 -0.980 1.736", "Si 1.292 -3.989 5.191", "O 0.602 -1.354 1.308", "O 4.715 -3.701 4.713", "O 3.696 -1.916 3.007", "O 1.811 -2.996 6.351", "O 3.042 -1.212 0.479", "O 2.210 -3.843 3.884", "O 1.454 -0.507 5.764", "O 4.061 -4.405 2.185"]}}, "gaps_there_on_HSE06's_mesh_eV": {"HSE06": 7.44, "r2SCAN": 6.26}, "notes_on_the_results": {"doubts": ["The functionals peak at very different strains, so they may not fail in the same way."]}, "run_times": ["r²SCAN relaxation of the crystal, in VASP (12 atoms): 330 s on 32 vCPUs (Intel Xeon).", "r²SCAN relaxations along the path, in VASP, 2 runs (12 atoms): 732 to 1,390 s each on 32 vCPUs (Intel Xeon).", "HSE06 single point at the peak, in VASP (12 atoms): 265 s on 32 vCPUs (Intel Xeon).", "r²SCAN single point at the peak, in VASP (12 atoms): 21 s on 32 vCPUs (AMD EPYC).", "r²SCAN phonons and stiffness of the unstrained crystal, in VASP (24 atoms): 774 s on 32 vCPUs (AMD EPYC).", "r²SCAN phonons and stiffness of the strained crystal, in VASP (12 atoms): 1,090 s on 32 vCPUs (AMD EPYC).", "PBEsol relaxation of the crystal, in VASP (12 atoms): 84 s on 32 vCPUs (Intel Xeon).", "PBEsol relaxations along the path, in VASP, 2 runs (12 atoms): 524 to 1,351 s each on 32 vCPUs (AMD EPYC).", "RPBE relaxation of the crystal, in VASP (12 atoms): 97 s on 32 vCPUs (AMD EPYC).", "RPBE relaxations along the path, in VASP (12 atoms): 1,205 s on 32 vCPUs (Intel Xeon)."]}